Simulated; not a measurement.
{"series": "Diffusion of Hf along the Σ5 (210)[001] symmetric tilt boundary of metals", "what_changes": "the host", "about": "These values are gathered from the members' own records, and the series may have further members that aren't given here. A pair of members is compared in the methods that have both. The methods disagree on it if two put it in opposite orders, each by more than any stated margin, and it's otherwise too close to tell if one is within that margin. Signs are counted likewise. A percentage is null where the mean size is within the margin. Agreement between methods doesn't show that they're right.", "quantities": [{"quantity": "activation energy in the easiest direction, in eV", "methods_and_checks": ["r²SCAN forms and saddles in the DFT code, from a learned potential's search, with the other methods as single points on those structures, scaled to their own lattices. They're at 0 K, with one defect in a small periodic cell. Each activation energy counts from the lowest state in its own cell, so a boundary that binds the mover can have a higher one than the crystal and still carry more. H, B, C, N and O were made to travel only as interstitials. This sort missed its lab check, of activation energies in metals. Differences between guests in one metal were off by 0.41 eV, or 148% of their measured size. Differences between metals' self-diffusion were off by 0.50 eV, or 54% of their measured size. Most guests' measurements are of the triple product, which includes segregation, and were compared with the route's top over the guest in the perfect crystal. The median of three of our higher-energy boundaries stood for a polycrystal. Each was taken in its easiest direction, though a real polycrystal needs the harder ones too."], "members": [{"member": "Cu (fcc)", "note": "For Hf in place of Cu, with one Cu vacancy, at the boundary: in this narrow cell it can travel through its periodic image, by a closed row of displaced atoms or by leaving a part of itself behind, which is no lone defect's route. Such forms, and the hops whose proposed paths do so, were set aside. ", "r²SCAN": 1.67, "PBEsol": 1.76, "RPBE": 1.43}, {"member": "Mo (bcc)", "note": "For Hf in place of Mo, with one Mo vacancy, at the boundary: its highest hop along [001] moves 4 atoms at once, by 7.6 Å in all, in a cell only 7.0 Å wide, so its barrier may depend on that width.", "r²SCAN": 3.05, "PBEsol": 2.96, "RPBE": 2.79}, {"member": "Rh (fcc)", "note": "For Hf in place of Rh, with one Rh vacancy, at the boundary: in this narrow cell it can travel through its periodic image, by a closed row of displaced atoms or by leaving a part of itself behind, which is no lone defect's route. Such forms, and the hops whose proposed paths do so, were set aside. ", "r²SCAN": 2.37, "PBEsol": 2.6, "RPBE": 2.21}, {"member": "Ir (fcc)", "r²SCAN": 3.04, "PBEsol": 3.28, "RPBE": 2.81}], "agreement": {"margin": 0.05, "all methods": {"on_each_member's_sign": {"agree": 4, "disagree": 0}, "on_each_pair's_order": {"agree": 5, "disagree": 0, "too_close_to_tell": 1}}, "PBEsol against r²SCAN": {"on_each_member's_sign": {"agree": 4, "disagree": 0}, "on_each_pair's_order": {"agree": 5, "disagree": 0, "too_close_to_tell": 1}, "mean_difference": 0.117, "mean_absolute_difference_as_percent_of_the_mean_size": 6.4, "mean_absolute_difference_in_changes_between_members_as_percent_of_their_mean_size": 23.5}, "RPBE against r²SCAN": {"on_each_member's_sign": {"agree": 4, "disagree": 0}, "on_each_pair's_order": {"agree": 5, "disagree": 0, "too_close_to_tell": 1}, "mean_difference": -0.222, "mean_absolute_difference_as_percent_of_the_mean_size": 8.8, "mean_absolute_difference_in_changes_between_members_as_percent_of_their_mean_size": 6.4}}}, {"quantity": "segregation energy of the lowest state, in eV (negative where it's bound)", "methods_and_checks": ["r²SCAN forms and saddles in the DFT code, from a learned potential's search, with the other methods as single points on those structures, scaled to their own lattices. They're at 0 K, with one defect in a small periodic cell. Each activation energy counts from the lowest state in its own cell, so a boundary that binds the mover can have a higher one than the crystal and still carry more. H, B, C, N and O were made to travel only as interstitials. This sort missed its lab check, of activation energies in metals. Differences between guests in one metal were off by 0.41 eV, or 148% of their measured size. Differences between metals' self-diffusion were off by 0.50 eV, or 54% of their measured size. Most guests' measurements are of the triple product, which includes segregation, and were compared with the route's top over the guest in the perfect crystal. The median of three of our higher-energy boundaries stood for a polycrystal. Each was taken in its easiest direction, though a real polycrystal needs the harder ones too."], "members": [{"member": "Cu (fcc)", "note": "For Hf in place of Cu, with one Cu vacancy, at the boundary: in this narrow cell it can travel through its periodic image, by a closed row of displaced atoms or by leaving a part of itself behind, which is no lone defect's route. Such forms, and the hops whose proposed paths do so, were set aside. ", "r²SCAN": -1.22, "PBEsol": -1.26, "RPBE": -0.94}, {"member": "Mo (bcc)", "note": "For Hf in place of Mo, with one Mo vacancy, at the boundary: its highest hop along [001] moves 4 atoms at once, by 7.6 Å in all, in a cell only 7.0 Å wide, so its barrier may depend on that width.", "r²SCAN": -0.56, "PBEsol": -0.52, "RPBE": -0.55}, {"member": "Rh (fcc)", "note": "For Hf in place of Rh, with one Rh vacancy, at the boundary: in this narrow cell it can travel through its periodic image, by a closed row of displaced atoms or by leaving a part of itself behind, which is no lone defect's route. Such forms, and the hops whose proposed paths do so, were set aside. ", "r²SCAN": -0.45, "PBEsol": -0.6, "RPBE": -0.46}, {"member": "Ir (fcc)", "r²SCAN": -0.79, "PBEsol": -0.89, "RPBE": -0.81}], "agreement": {"margin": 0.05, "all methods": {"on_each_member's_sign": {"agree": 4, "disagree": 0}, "on_each_pair's_order": {"agree": 5, "disagree": 1}}, "PBEsol against r²SCAN": {"on_each_member's_sign": {"agree": 4, "disagree": 0}, "on_each_pair's_order": {"agree": 5, "disagree": 1}, "mean_difference": -0.0625, "mean_absolute_difference_as_percent_of_the_mean_size": 10.9, "mean_absolute_difference_in_changes_between_members_as_percent_of_their_mean_size": 24.8}, "RPBE against r²SCAN": {"on_each_member's_sign": {"agree": 4, "disagree": 0}, "on_each_pair's_order": {"agree": 6, "disagree": 0}, "mean_difference": 0.065, "mean_absolute_difference_as_percent_of_the_mean_size": 10.6, "mean_absolute_difference_in_changes_between_members_as_percent_of_their_mean_size": 36.2}}}, {"quantity": "activation energy in the easiest direction less the perfect crystal's, in eV", "methods_and_checks": ["r²SCAN forms and saddles in the DFT code, from a learned potential's search, with the other methods as single points on those structures, scaled to their own lattices. They're at 0 K, with one defect in a small periodic cell. Each activation energy counts from the lowest state in its own cell, so a boundary that binds the mover can have a higher one than the crystal and still carry more. H, B, C, N and O were made to travel only as interstitials. This sort missed its lab check, of activation energies in metals. Differences between guests in one metal were off by 0.41 eV, or 148% of their measured size. Differences between metals' self-diffusion were off by 0.50 eV, or 54% of their measured size. Most guests' measurements are of the triple product, which includes segregation, and were compared with the route's top over the guest in the perfect crystal. The median of three of our higher-energy boundaries stood for a polycrystal. Each was taken in its easiest direction, though a real polycrystal needs the harder ones too."], "members": [{"member": "Cu (fcc)", "note": "For Hf in place of Cu, with one Cu vacancy, at the boundary: in this narrow cell it can travel through its periodic image, by a closed row of displaced atoms or by leaving a part of itself behind, which is no lone defect's route. Such forms, and the hops whose proposed paths do so, were set aside. ", "r²SCAN": 0.03, "PBEsol": 0.02, "RPBE": -0.02}, {"member": "Mo (bcc)", "note": "For Hf in place of Mo, with one Mo vacancy, at the boundary: its highest hop along [001] moves 4 atoms at once, by 7.6 Å in all, in a cell only 7.0 Å wide, so its barrier may depend on that width.", "r²SCAN": -1.34, "PBEsol": -1.26, "RPBE": -1.14}, {"member": "Rh (fcc)", "note": "For Hf in place of Rh, with one Rh vacancy, at the boundary: in this narrow cell it can travel through its periodic image, by a closed row of displaced atoms or by leaving a part of itself behind, which is no lone defect's route. Such forms, and the hops whose proposed paths do so, were set aside. ", "r²SCAN": -1.17, "PBEsol": -1.26, "RPBE": -1.07}, {"member": "Ir (fcc)", "r²SCAN": -1.15, "PBEsol": -1.25, "RPBE": -1.1}], "agreement": {"margin": 0.05, "all methods": {"on_each_member's_sign": {"agree": 3, "disagree": 0, "too_close_to_tell": 1}, "on_each_pair's_order": {"agree": 3, "disagree": 0, "too_close_to_tell": 3}}, "PBEsol against r²SCAN": {"on_each_member's_sign": {"agree": 3, "disagree": 0, "too_close_to_tell": 1}, "on_each_pair's_order": {"agree": 3, "disagree": 0, "too_close_to_tell": 3}, "mean_difference": -0.03, "mean_absolute_difference_as_percent_of_the_mean_size": 7.6, "mean_absolute_difference_in_changes_between_members_as_percent_of_their_mean_size": 15.0}, "RPBE against r²SCAN": {"on_each_member's_sign": {"agree": 3, "disagree": 0, "too_close_to_tell": 1}, "on_each_pair's_order": {"agree": 4, "disagree": 0, "too_close_to_tell": 2}, "mean_difference": 0.075, "mean_absolute_difference_as_percent_of_the_mean_size": 10.8, "mean_absolute_difference_in_changes_between_members_as_percent_of_their_mean_size": 19.4}}}, {"quantity": "activation energy of that mover's dilute flux in the easiest direction less the perfect crystal's, in eV (with the segregation energy counted)", "methods_and_checks": ["r²SCAN forms and saddles in the DFT code, from a learned potential's search, with the other methods as single points on those structures, scaled to their own lattices. They're at 0 K, with one defect in a small periodic cell. Each activation energy counts from the lowest state in its own cell, so a boundary that binds the mover can have a higher one than the crystal and still carry more. H, B, C, N and O were made to travel only as interstitials. This sort missed its lab check, of activation energies in metals. Differences between guests in one metal were off by 0.41 eV, or 148% of their measured size. Differences between metals' self-diffusion were off by 0.50 eV, or 54% of their measured size. Most guests' measurements are of the triple product, which includes segregation, and were compared with the route's top over the guest in the perfect crystal. The median of three of our higher-energy boundaries stood for a polycrystal. Each was taken in its easiest direction, though a real polycrystal needs the harder ones too."], "members": [{"member": "Cu (fcc)", "note": "For Hf in place of Cu, with one Cu vacancy, at the boundary: in this narrow cell it can travel through its periodic image, by a closed row of displaced atoms or by leaving a part of itself behind, which is no lone defect's route. Such forms, and the hops whose proposed paths do so, were set aside. ", "r²SCAN": -1.19, "PBEsol": -1.24, "RPBE": -0.96}, {"member": "Mo (bcc)", "note": "For Hf in place of Mo, with one Mo vacancy, at the boundary: its highest hop along [001] moves 4 atoms at once, by 7.6 Å in all, in a cell only 7.0 Å wide, so its barrier may depend on that width.", "r²SCAN": -1.91, "PBEsol": -1.77, "RPBE": -1.69}, {"member": "Rh (fcc)", "note": "For Hf in place of Rh, with one Rh vacancy, at the boundary: in this narrow cell it can travel through its periodic image, by a closed row of displaced atoms or by leaving a part of itself behind, which is no lone defect's route. Such forms, and the hops whose proposed paths do so, were set aside. ", "r²SCAN": -1.62, "PBEsol": -1.86, "RPBE": -1.54}, {"member": "Ir (fcc)", "r²SCAN": -1.93, "PBEsol": -2.13, "RPBE": -1.91}], "agreement": {"margin": 0.05, "all methods": {"on_each_member's_sign": {"agree": 4, "disagree": 0}, "on_each_pair's_order": {"agree": 4, "disagree": 1, "too_close_to_tell": 1}}, "PBEsol against r²SCAN": {"on_each_member's_sign": {"agree": 4, "disagree": 0}, "on_each_pair's_order": {"agree": 4, "disagree": 1, "too_close_to_tell": 1}, "mean_difference": -0.0875, "mean_absolute_difference_as_percent_of_the_mean_size": 9.5, "mean_absolute_difference_in_changes_between_members_as_percent_of_their_mean_size": 51.4}, "RPBE against r²SCAN": {"on_each_member's_sign": {"agree": 4, "disagree": 0}, "on_each_pair's_order": {"agree": 5, "disagree": 0, "too_close_to_tell": 1}, "mean_difference": 0.138, "mean_absolute_difference_as_percent_of_the_mean_size": 8.3, "mean_absolute_difference_in_changes_between_members_as_percent_of_their_mean_size": 30.7}}}]}